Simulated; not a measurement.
{"formula": "Y11Nb3O24", "space_group": "P1", "property": "surface energy and band edges", "of": {"face": "(1 2 -1)", "terminations": ["2 O (out of 5 O), with O at 1.05 Å beneath it as cut", "O, with O at 0.08 Å, 3 O (out of 5 O) at 0.96 Å and 4 O at 1.24 Å beneath it as cut"]}, "method": {"name": "r²SCAN on a slab", "program": "dft"}, "notes": ["The cut isn't flat, but goes round some atoms.", "The cut breaks 17.2 Y–O (2.16 to 2.65 Å) and 1.2 Nb–O (2.09 to 2.33 Å) bonds per nm², for the two new faces together.", "The slab's two sides differ, so its energy and stress are their means, and any pair of numbers is in the order of the terminations.", "The slab is bare and stoichiometric. A learned potential (PET-OMat) chose its cut.", "The remaining notes are on the crystal's structure and ground state.", "In a wide-gap oxide of Ti, V, Nb, Ta, Mo or W, the gap in r²SCAN is typically 0 to 15% below the measured edge of absorption, by our tests."], "caution": "Some of these results are doubtful; see the notes after them.", "structure": {"cell": {"a": 8.298, "b": 8.341, "c": 8.4, "alpha": 70.84, "beta": 72.43, "gamma": 71.55}, "sites": [["Y", "1a", 0, 0, 0], ["Y", "1a", 0.0204, 0.8065, 0.6688], ["Y", "1a", 0.1928, 0.3597, 0.8846], ["Y", "1a", 0.2224, 0.1716, 0.547], ["Y", "1a", 0.3222, 0.9756, 0.2096], ["Y", "1a", 0.4964, 0.4984, 0.4829], ["Y", "1a", 0.5272, 0.3044, 0.1543], ["Y", "1a", 0.6888, 0.8657, 0.3792], ["Y", "1a", 0.715, 0.6658, 0.0452], ["Y", "1a", 0.8331, 0.4644, 0.6923], ["Y", "1a", 0.8868, 0.1964, 0.3512], ["Nb", "1a", 0.1001, 0.5956, 0.2815], ["Nb", "1a", 0.4001, 0.6835, 0.8271], ["Nb", "1a", 0.6059, 0.0815, 0.7666], ["O", "1a", 0.0108, 0.3782, 0.4073], ["O", "1a", 0.034, 0.2408, 0.7827], ["O", "1a", 0.0963, 0.1706, 0.1104], ["O", "1a", 0.1175, 0.0065, 0.4537], ["O", "1a", 0.1865, 0.802, 0.1727], ["O", "1a", 0.2107, 0.8894, 0.7831], ["O", "1a", 0.2713, 0.5255, 0.0262], ["O", "1a", 0.2862, 0.5992, 0.6936], ["O", "1a", 0.3163, 0.4416, 0.3597], ["O", "1a", 0.3969, 0.2278, 0.6747], ["O", "1a", 0.4436, 0.0749, 0.354], ["O", "1a", 0.4725, 0.1635, 0.9811], ["O", "1a", 0.5074, 0.8576, 0.8767], ["O", "1a", 0.5357, 0.7502, 0.2789], ["O", "1a", 0.5816, 0.6678, 0.6145], ["O", "1a", 0.6076, 0.5138, 0.9248], ["O", "1a", 0.6816, 0.417, 0.2542], ["O", "1a", 0.6988, 0.2913, 0.6364], ["O", "1a", 0.7441, 0.9874, 0.5636], ["O", "1a", 0.777, 0.0915, 0.1902], ["O", "1a", 0.8136, 0.9446, 0.8689], ["O", "1a", 0.9042, 0.7136, 0.1715], ["O", "1a", 0.9418, 0.5673, 0.8504], ["O", "1a", 0.9678, 0.6764, 0.486]], "relaxed_in": "r²SCAN", "starting_structure": "a guess, made by putting other elements into another crystal's structure, and relaxing or resizing it with learned potentials", "slab": {"atoms": 228, "thickness_A": 18.1, "surface_cell": {"a": 13.0, "b": 13.47, "gamma": 74.6}}}, "values": {"mean_surface_energy_J_per_m2": null, "ionisation_energy_eV": null, "electron_affinity_eV": null}, "ground_state": {"method": "r²SCAN", "program": "dft", "energy_above_hull_meV_per_atom": 0, "magnetic_order": "none"}, "notes_on_the_results": {"notes": ["As cut, the slab has an electric field inside, from a polar cut or from charge that passes between its sides, and it wasn't relaxed. Another termination of this face needn't have one. Such a field tilts a slab's levels, and makes its energy depend on its thickness. So its figures are unreliable, and none is given as a value."], "on_the_method": {"known_error": "None applies, since it gives no value."}}, "run_times": {"this_property": ["The learned potential PET-OMat, first guess at the structure, which DFT may not use (38 atoms): 13 s on 4 vCPUs (AMD EPYC).", "The learned potential PET-OMat, screening and relaxations of candidate slabs, 8 runs: from 10 s (at most 128 atoms) to 7.3 min (at most 128 atoms, 12 faces) on 16 vCPUs (AMD EPYC), summing to 26 min.", "r²SCAN single point, 25 runs: from 20 s (38 atoms, 32 k-points) to 10 min (114 atoms, 36 k-points, cell with vacuum) on 16 vCPUs, summing to 77 min.", "r²SCAN single point, 3 runs (228 atoms, cell with vacuum): from 12 min to 24 min (both of those: 20 k-points) on 32 vCPUs (Intel Xeon), summing to 51 min.", "r²SCAN relaxation in a fixed cell, 6 runs (4 k-points, cell with vacuum): from 1.8 min (152 atoms, 5 steps) to 10 min (228 atoms, 8 steps) on 16 vCPUs (Intel Xeon), summing to 36 min.", "r²SCAN single point with band energies, 4 runs: from 28 s (38 atoms, 3×3×3 k-mesh, bands at 1 k-point) to 14 min (228 atoms, 4 k-points, bands at 14 k-points, cell with vacuum) on 16 vCPUs (Intel Xeon), summing to 38 min.", "r²SCAN single point with band energies (38 atoms, 12 k-points, bands at 1 k-point): 35 s on 4 vCPUs (Intel Xeon).", "HSE06 single point with band energies (38 atoms, 12 k-points, bands at 7 k-points): 2.1 min on 16 vCPUs (AMD EPYC).", "HSE06 single point, 3 runs (152 atoms, 1 k-point, cell with vacuum): 2.2 to 2.6 min each on 16 vCPUs (Intel Xeon), summing to 7.2 min.", "Together these used 77 vCPU-hours.", "These runs were for 7 cuts of its faces together."]}}